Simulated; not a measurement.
{"formula": "RhPt3Bi4", "space_group": "P2/m", "property": "orbital make-up of the electronic states", "method": {"name": "r²SCAN, with Löwdin's projections of the states", "program": "our DFT code", "known_error": "In our tests on 61 crystals, our DFT code and VASP agreed within 0.05 eV on a centre and 1 point on a share nine times in ten, but another choice of orbitals often changes a share by 10 to 60% of itself, and typically moves a centre by 0.1 eV, or by 0.3 for an early metal's d and 0.7 for a metal's p."}, "notes": ["Our DFT code projects the states on free atoms' orbitals, made orthogonal by Löwdin's method, and our own script averages over energy, so counts and shares are approximate.", "A shell's centre is the mean energy of the middle 80% of its filled states, over all its element's atoms, and its marks are the means around their 10% and 90% points. Its count includes its share of the bonds, so a formally empty shell has one too.", "Energies are from the Fermi level, and states are counted down to −12 eV, or −17 for Bi 6s and Bi 6p. A shell may have gaps between its marks, so its centre is a mean and needn't be a level. Weight in a distant band can pull a mark far out, and the centre too.", "Densities of states are of both spins, and are converged to about 5%, except beside narrow peaks and in dips. Those at the Fermi level are averaged over about 0.1 eV, so beside a steep edge they take in its tail.", "The rest of the states lies in shells that aren't named, such as most elements' outer s, or in no orbital, as between the atoms. Most metals' empty p shells aren't projected on, so their neighbours' counts and shares take in part of that weight.", "These states are calculated without spin–orbit coupling, which would split Bi 6p and Pt 5d."], "values": {"filled_shells": {"Rh 4d": {"electrons_per_atom": 8.5, "centre_eV": -2.23, "lower_mark_eV": -4.5, "upper_mark_eV": -0.9}, "Pt 5d": {"electrons_per_atom": 9.1, "centre_eV": -3.38, "lower_mark_eV": -5.1, "upper_mark_eV": -1.6}, "Bi 6s": {"electrons_per_atom": 1.8, "centre_eV": -11.21, "lower_mark_eV": -12.5, "upper_mark_eV": -4.6}, "Bi 6p": {"electrons_per_atom": 3.0, "centre_eV": -3.76, "lower_mark_eV": -6.1, "upper_mark_eV": -0.8}}, "states_at_the_fermi_level_per_eV_per_atom": 0.44, "mean_states_per_eV_per_atom_in_ranges_from_the_fermi_level": {"−1.5 to 0 eV": 0.64, "−0.3 to 0 eV": 0.47, "0 to 0.3 eV": 0.43, "0 to 1.5 eV": 0.44}, "shares_at_the_fermi_level_percent": {"Bi 6p": 45, "Pt 5d": 26, "Rh 4d": 16, "Bi 6s": 6, "the rest": 7}, "states_at_the_fermi_level_per_eV_per_atom_of_its_element": {"Rh 4d": 0.57, "Pt 5d": 0.3, "Bi 6s": 0.055, "Bi 6p": 0.39}}, "structure": {"cell": {"a": 5.578, "b": 4.309, "c": 7.497, "beta": 90.14}, "sites": [["Rh", "1a", 0, 0, 0], ["Pt", "1d", 0.5, 0, 0], ["Pt", "1f", 0, 0.5, 0.5], ["Pt", "1h", 0.5, 0.5, 0.5], ["Bi", "2m", 0.2475, 0, 0.3279], ["Bi", "2n", 0.2433, 0.5, 0.8377]], "relaxed_in": "r²SCAN", "starting_structure": "a guess, made by putting other elements into another crystal's structure, and relaxing or resizing it with learned potentials"}, "ground_state": {"method": "r²SCAN", "program": "our DFT code", "energy_above_hull_meV_per_atom": 5, "magnetic_order": "none"}, "notes_on_the_results": {"notes": ["Within 1.5 eV of the Fermi level the density of states, per eV and atom and averaged over about 0.1 eV, is highest (0.92) at −1.25 eV. Within 1.5 eV of the Fermi level it is lowest (0.34) at +1.15 eV."]}, "run_times": {"this_property": ["Our DFT code, r²SCAN single point with density of states (8 atoms, 280 k-points, 1,620-point k-mesh for the density of states): 38 s on 16 vCPUs (AMD EPYC)."]}}